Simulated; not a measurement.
{"material": "P-3m1 Ta₂C(10-10) on Fm-3m SrTe(100)", "family": "metals on semiconductors and insulators", "design": {"substrate": "SrTe", "film": "Ta2C", "fit": 1}, "method": "One abrupt interface between two stoichiometric slabs in vacuum, at 0 K, with the film strained to the substrate. Indices are on the axes of each space group's standard setting. Each crystal was relaxed beforehand in r²SCAN+rVV10 in VASP. The learned potential PET-MAD ranked its faces and endings, and with D3 chose the arrangement, and but for magnetic metals and some other magnets set the film's thinning and inner displacements and each slab's far face, which DFT holds as they are. r²SCAN+rVV10 in our DFT code (PAW, 480 eV, dipole correction) relaxed up to 6 Å on each side of the interface, and the same atoms of each slab alone, for up to three pairs of endings. The values are those of the pair with the highest work of separation less the cost of its two cuts, which is the potential's less what the bare slabs gain in DFT. Band edges are those of the unstrained bulk crystals in HSE06, plus any spin–orbit shift from r²SCAN in VASP, lined up by the atoms' potentials in each slab's middle, and followed to the interface along any field there.", "check_against_measurements": {"summary": "The barriers were compared with published measurements on 249 pairs, whatever face was measured and with a pair's two barriers related by its measured gap, and were 0.45 eV off for electrons and 0.53 for holes (root mean square), with the largest misses on wide gaps. Their differences between two substrates under one metal beat predicting none, though for electrons only narrowly without the gaps of over 5 eV, but those between two metals on one substrate didn't: they were 0.44 eV off against 0.38, though 70% of those measured at 0.2 eV or more had the right sign. The works were compared with those of 62 pairs, mostly from liquid drops on ceramics or glass and then raised by 28% (the median by which the solid metals' calculated surface energies exceed their liquids' measured surface tensions), and were 0.76 J/m² too high on average, most of all on nitrides, SiC and diamond, and their differences were worse than predicting none (1.04 against 0.54 J/m²). The dipole is unchecked. Where two metals' barriers were calculated to differ by 0.65 eV or more, the measured difference was typically a third of that, so a ranking of metals is the calculation's, and may not hold in real contacts. The 25 electron barriers that were calculated at 0.6 eV or less, with 1.5 eV or more for holes, were 0.5 eV too low on average. About a fifth of the library was added after this comparison: most of its magnets, ordered alloys and semimetals, every crystal of over 24 atoms, and those with Pr, Nd or a noble gas. Eleven electron barriers with those metals, seven of them Cr's, were then 0.77 eV off, or 0.43 without Cr on BN, which was 2.2 eV too low. Three more were stopped unfinished.", "properties": {"electron barrier": {"bar": "missed, with an error in a change of substrate of 0.63 eV, against a bar of 0.40 and 1.31 for predicting no change", "least_change_taken_as_resolved": "0.65 eV"}, "hole barrier": {"bar": "missed, with an error in a change of substrate of 0.80 eV, against a bar of 0.40 and 1.71 for predicting no change", "least_change_taken_as_resolved": "0.8 eV"}}, "failed": {"a barrier's change between two metals on one substrate": "an error of 0.44 eV, against a bar of 0.40 and 0.38 for predicting no change", "work of separation": "an error in a change of 1.04 J/m², against a bar of 0.45 and 0.54 for predicting no change"}}, "known_limit": "Against measurements of liquid metals on crystals with a gap, this method's works of separation did worse than predicting no change. They are those of ideal, clean faces, and can be many times the measured ones, above all on diamond, SiC and nitrides. Our DFT code often warns that a k-mesh, which is shifted off Γ, lacks the crystal's symmetry. For 107 bulk crystals with that warning, the HSE06 gaps were within 0.1 eV of VASP's. Its effect on the slabs is untested.", "warnings": ["Nothing tests how far the two crystals would react in time, or whether this interface could be grown. Other faces, endings or oxygen contents can give very different values."], "substrate": {"formula": "SrTe", "space_group": "Fm-3m", "lattice_lengths_A": [6.679, 6.679, 6.679], "face": "(100)", "cells_in_the_ending": 1, "outer_planes_before_relaxing": "SrTe, SrTe at 3.3 Å", "on_the_relaxed_bare_face": "each element's outermost atom lies at a depth of 0.0 Å for Te and 0.1 Å for Sr", "hse06_gap_eV": 2.2, "r2scan_rvv10_gap_without_spin_orbit_coupling_eV": 2.1, "spin_orbit_coupling_included": true, "bare_ionisation_energy_eV": 4.61, "bare_electron_affinity_eV": 2.42}, "film": {"formula": "Ta2C", "space_group": "P-3m1", "lattice_lengths_A": [3.103, 3.103, 4.935], "face": "(10-10)", "cells_in_the_ending": 1, "outer_planes_before_relaxing": "Ta, C at 0.9 Å, Ta at 1.8 Å, Ta at 2.7 Å", "on_the_relaxed_bare_face": "each element's outermost atom lies at a depth of 0.0 Å for Ta and 0.6 Å for C", "note": "The lattice lengths are the unstrained crystal's, and the bare levels the strained film's.", "bare_work_function_eV": 3.8}, "fit": "3 cells of Ta₂C(10-10) on 2 of SrTe(100), with [0001] along [011], in 44.6 Å² and 69 atoms; the film is strained by +1.5% and −4.3% in the plane and +1.0% along its normal", "values": {"electron_barrier_eV": 0.35, "hole_barrier_eV": 1.84, "work_of_separation_J_per_m2": 1.83, "shortest_distance_across_A": 2.74, "interface_dipole_eV": 1.03}, "standard_errors": {}, "definitions": {"electron_barrier_eV": "The substrate's conduction edge less the Fermi level.", "hole_barrier_eV": "The Fermi level less the substrate's valence edge.", "work_of_separation_J_per_m2": "The energy to part the interface into two relaxed slabs, with the film still strained.", "shortest_distance_across_A": "The shortest distance between an atom of the substrate and one of the film.", "interface_dipole_eV": "How far joining raises the film's levels against the substrate's, from where a common vacuum level puts them."}, "search": ["the learned potential PET-MAD, with D3's dispersion, relaxed 30 placings of 3 pairs of endings, and has a work of separation of 1.80 J/m² for this one", "SrTe ends, before relaxing and in one cell of its face, in SrTe, SrTe at 3.3 Å", "Ta₂C ends, before relaxing and in one cell of its face, in Ta, C at 0.9 Å, Ta at 1.8 Å, Ta at 2.7 Å"], "other_endings": ["in the same DFT with Ta₂C ending in Ta, Ta at 0.9 Å, C at 1.8 Å, Ta at 2.7 Å, which ranks 0.26 J/m² behind: electron barrier 0.60 eV, hole barrier 1.60 eV, dipole +1.19 eV and work of separation 1.75 J/m², with a bare work function of 4.21 eV for Ta₂C and Ta–Te nearest across (its joined cell's furthest atom, of Te, moved 0.25 Å)", "in the same DFT with Ta₂C ending in C, Ta at 0.9 Å, Ta at 1.8 Å, C at 2.7 Å, which ranks 0.78 J/m² behind: electron barrier 1.20 eV, hole barrier 1.00 eV, dipole +1.58 eV and work of separation 1.25 J/m², with a bare work function of 5.20 eV for Ta₂C and C–Sr nearest across (its joined cell's furthest atom, of Ta, moved 0.26 Å)"], "bonding": "shortest distance across 2.74 Å (Ta–Te, the film's atom first); contacts within 1.17 times their covalent radii and 0.7 Å of both atoms' shortest: Ta–Te 6.7 per nm² at 2.74–2.89 Å, C–Sr 4.5 per nm² at 3.11 Å, Ta–Sr 4.5 per nm² at 3.29 Å", "structure": {"cell_A": [[4.723, 0.0, 0.0], [0.0, 9.446, 0.0], [0.0, 0.0, 44.8]], "symbols": "Sr Te Sr Te Sr Te Sr Te Sr Te Sr Te Sr Te Sr Te Sr Te Sr Te Sr Te Sr Te Ta C Ta Ta C Ta Ta C Ta Ta C Ta Ta C Ta Ta C Ta Ta C Ta Ta C Ta Ta C Ta Ta C Ta Ta C Ta Ta C Ta Ta C Ta Ta C Ta Ta C Ta", "substrate_atoms": 24, "positions_from_the_learned_potential_A": [[2.37, 2.36, 6.77], [0.0, 0.0, 6.65], [0.01, 0.0, 9.99], [2.36, 2.37, 10.03], [2.36, 2.36, 13.34], [0.0, 0.0, 13.34], [0.0, 0.0, 16.68], [2.36, 2.36, 16.68], [2.36, 2.35, 19.98], [4.72, 0.01, 20.1], [4.71, 9.29, 23.53], [2.24, 2.35, 23.4], [2.37, 7.09, 6.77], [0.0, 4.73, 6.65], [0.01, 4.73, 9.99], [2.36, 7.09, 10.03], [2.36, 7.08, 13.34], [0.0, 4.72, 13.34], [0.0, 4.72, 16.68], [2.36, 7.08, 16.68], [2.36, 7.08, 19.87], [4.72, 4.7, 20.09], [4.71, 4.85, 23.5], [2.33, 7.07, 23.03], [0.38, 0.77, 38.15], [3.93, 8.64, 37.52], [2.72, 0.77, 36.6], [0.37, 8.64, 35.57], [3.86, 0.77, 34.74], [2.66, 2.35, 33.84], [0.34, 0.77, 32.91], [3.85, 8.65, 32.0], [2.65, 0.79, 31.1], [0.33, 8.65, 30.16], [3.85, 0.78, 29.27], [2.61, 2.37, 28.47], [0.25, 0.79, 27.39], [3.76, 8.68, 26.46], [2.56, 0.83, 25.85], [0.38, 3.92, 38.15], [3.93, 2.35, 37.52], [2.72, 3.92, 36.6], [0.37, 2.35, 35.57], [3.86, 3.92, 34.74], [2.66, 5.5, 33.84], [0.34, 3.92, 32.91], [3.85, 2.36, 32.0], [2.65, 3.94, 31.1], [0.32, 2.36, 30.17], [3.85, 3.94, 29.27], [2.62, 5.52, 28.43], [0.25, 3.94, 27.39], [3.76, 2.37, 26.56], [2.56, 3.9, 25.85], [0.38, 7.07, 38.15], [3.93, 5.5, 37.52], [2.72, 7.07, 36.6], [0.37, 5.49, 35.57], [3.86, 7.07, 34.74], [2.66, 8.65, 33.84], [0.34, 7.07, 32.91], [3.85, 5.51, 32.0], [2.65, 7.09, 31.1], [0.33, 5.51, 30.16], [3.85, 7.09, 29.26], [2.62, 8.65, 28.43], [0.25, 7.08, 27.35], [3.76, 5.5, 26.46], [2.6, 7.09, 25.78]], "relaxed_positions_A": [[2.37, 2.36, 6.77], [0.0, 0.0, 6.65], [0.01, 0.0, 9.99], [2.36, 2.37, 10.03], [2.36, 2.36, 13.34], [0.0, 0.0, 13.34], [0.0, 0.0, 16.68], [2.36, 2.36, 16.68], [2.34, 2.36, 20.02], [4.7, 0.01, 20.07], [4.71, 9.27, 23.57], [2.22, 2.36, 23.44], [2.37, 7.09, 6.77], [0.0, 4.73, 6.65], [0.01, 4.73, 9.99], [2.36, 7.09, 10.03], [2.36, 7.08, 13.34], [0.0, 4.72, 13.34], [0.0, 4.72, 16.68], [2.36, 7.08, 16.68], [2.35, 7.08, 19.88], [4.7, 4.71, 20.07], [4.71, 4.89, 23.57], [2.32, 7.08, 23.03], [0.39, 0.77, 38.17], [3.95, 8.64, 37.54], [2.74, 0.77, 36.62], [0.38, 8.64, 35.59], [3.87, 0.77, 34.76], [2.67, 2.35, 33.86], [0.35, 0.77, 32.93], [3.87, 8.65, 32.02], [2.66, 0.79, 31.12], [0.34, 8.64, 30.18], [3.86, 0.78, 29.29], [2.62, 2.36, 28.45], [0.27, 0.76, 27.42], [3.78, 8.67, 26.48], [2.58, 0.83, 25.87], [0.39, 3.92, 38.17], [3.95, 2.35, 37.54], [2.74, 3.92, 36.62], [0.38, 2.34, 35.59], [3.87, 3.92, 34.76], [2.67, 5.5, 33.86], [0.35, 3.92, 32.93], [3.87, 2.36, 32.02], [2.66, 3.94, 31.12], [0.34, 2.36, 30.18], [3.86, 3.94, 29.29], [2.62, 5.52, 28.43], [0.28, 3.97, 27.42], [3.81, 2.36, 26.57], [2.58, 3.89, 25.87], [0.39, 7.07, 38.17], [3.95, 5.49, 37.54], [2.74, 7.07, 36.62], [0.38, 5.49, 35.59], [3.87, 7.07, 34.76], [2.67, 8.65, 33.86], [0.35, 7.06, 32.93], [3.87, 5.5, 32.02], [2.66, 7.09, 31.12], [0.34, 5.52, 30.18], [3.86, 7.08, 29.27], [2.62, 8.65, 28.43], [0.26, 7.08, 27.36], [3.78, 5.5, 26.48], [2.59, 7.09, 25.75]], "largest_force_eV_per_A": 0.041}, "run_times": ["structure search with the learned potential PET-MAD and D3 (69 atoms): 195 s on 16 vCPUs (AMD EPYC).", "r²SCAN+rVV10 potentials and edges of a bulk crystal in our DFT code (2 atoms): 7 s on 16 vCPUs (AMD EPYC).", "HSE06 band edges of a bulk crystal in our DFT code (2 atoms): 7 s on 16 vCPUs (AMD EPYC).", "r²SCAN+rVV10 relaxation of a slab in our DFT code, 7 runs (24 to 69 atoms): 17 to 283 s each on 16 vCPUs (AMD EPYC, Intel Xeon).", "r²SCAN+rVV10 single point of a slab in our DFT code, 7 runs (24 to 69 atoms): 35 to 247 s each on 16 vCPUs (AMD EPYC)."]}